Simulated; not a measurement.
{"material": "Cmc2₁ Ca₃Ti₂O₇(100) on P6₃/mmc CuAlO₂(10-10)", "family": "junctions of semiconductors and insulators", "design": {"substrate": "CuAlO2 P6_3/mmc", "film": "Ca3Ti2O7", "fit": 1}, "method": "One abrupt interface between two stoichiometric slabs in vacuum, at 0 K, with the film strained to the substrate. Indices are on the axes of each space group's standard setting. Each crystal was relaxed beforehand in r²SCAN+rVV10 in VASP. The learned potential PET-MAD ranked its faces and endings, and with D3 chose the arrangement, and but for magnetic metals and some other magnets set the film's thinning and inner displacements and each slab's far face, which DFT holds as they are. r²SCAN+rVV10 in our DFT code (PAW, 480 eV, dipole correction) relaxed up to 6 Å on each side of the interface, and the same atoms of each slab alone, for up to three pairs of endings. The values are those of the pair with the highest work of separation less the cost of its two cuts, which is the potential's less what the bare slabs gain in DFT. Band edges are those of the unstrained bulk crystals in HSE06, plus any spin–orbit shift from r²SCAN in VASP, lined up by the atoms' potentials in each slab's middle, and followed to the interface along any field there.", "check_against_measurements": {"summary": "The valence offsets were compared with published measurements on 103 pairs, whatever face was measured, and the conduction offsets on 40, many of them derived from measured gaps. They were 0.91 and 0.93 eV off (root mean square). Half of the valence offsets were within 0.38 eV, but 19 missed by over 1 eV, and the worst by 3.9 eV. Sorted afterwards, those with a face that is said to be made neutral by a partly filled plane, or with a warning of a field, did no better than predicting no change, and those with a gap of over 6 eV were about 1.2 eV off. The work and the dipole are unchecked. About a fifth of the library was added after this comparison: most of its magnets, ordered alloys and semimetals, every crystal of over 24 atoms, and those with Pr, Nd or a noble gas.", "properties": {"valence offset": {"bar": "missed, with a mean error in a change of 0.92 eV, against a bar of 0.35 and 1.76 for predicting no change", "least_change_taken_as_resolved": "0.95 eV"}, "conduction offset": {"bar": "missed, with a mean error in a change of 0.70 eV, against a bar of 0.35 and 1.42 for predicting no change", "least_change_taken_as_resolved": "0.95 eV"}}}, "known_limit": "Our DFT code often warns that a k-mesh, which is shifted off Γ, lacks the crystal's symmetry. For 107 bulk crystals with that warning, the HSE06 gaps were within 0.1 eV of VASP's. Its effect on the slabs is untested.", "warnings": ["Nothing tests how far the two crystals would react in time, or whether this interface could be grown. Other faces, endings or oxygen contents can give very different values."], "substrate": {"formula": "CuAlO2", "space_group": "P6_3/mmc", "lattice_lengths_A": [2.834, 2.834, 11.297], "face": "(10-10)", "cells_in_the_ending": 1, "outer_planes_before_relaxing": "CuO₂, Al₂ at 0.8 Å, CuO₂ at 1.6 Å, CuO₂ at 2.5 Å", "on_the_relaxed_bare_face": "each element's outermost atom lies at a depth of 0.0 Å for Cu, 0.0 Å for O and 0.8 Å for Al", "hse06_gap_eV": 3.5, "r2scan_rvv10_gap_without_spin_orbit_coupling_eV": 2.26, "spin_orbit_coupling_included": true, "bare_ionisation_energy_eV": 6.17, "bare_electron_affinity_eV": 2.67}, "film": {"formula": "Ca3Ti2O7", "space_group": "Cmc2_1", "lattice_lengths_A": [19.41, 5.4, 5.436], "face": "(100)", "cells_in_the_ending": 1, "outer_planes_before_relaxing": "Ca₂O₂, Ti₂O₂ at 1.8 Å, O₂ at 2.2 Å", "on_the_relaxed_bare_face": "each element's outermost atom lies at a depth of 0.0 Å for O, 0.2 Å for Ca and 1.8 Å for Ti", "note": "The lattice lengths are the unstrained crystal's, and the bare levels the strained film's.", "hse06_gap_eV": 4.03, "r2scan_rvv10_gap_without_spin_orbit_coupling_eV": 2.87, "spin_orbit_coupling_included": false, "bare_ionisation_energy_eV": 5.54, "bare_electron_affinity_eV": 1.51}, "fit": "2 cells of Ca₃Ti₂O₇(100) on 2 of CuAlO₂(10-10), with [001] along [1-210], in 64.0 Å² and 224 atoms; the film is strained by +4.6% and +4.3% in the plane and −3.3% along its normal", "values": {"valence_offset_eV": 0.02, "conduction_offset_eV": 0.55, "work_of_separation_J_per_m2": 0.56, "shortest_distance_across_A": 2.03, "interface_dipole_eV": -0.61, "alignment": "between types I and II, as the two valence edges are nearly level"}, "standard_errors": {}, "definitions": {"valence_offset_eV": "The film's valence edge less the substrate's.", "conduction_offset_eV": "The film's conduction edge less the substrate's.", "work_of_separation_J_per_m2": "The energy to part the interface into two relaxed slabs, with the film still strained.", "shortest_distance_across_A": "The shortest distance between an atom of the substrate and one of the film.", "interface_dipole_eV": "How far joining raises the film's levels against the substrate's, from where a common vacuum level puts them."}, "search": ["the learned potential PET-MAD, with D3's dispersion, relaxed 32 placings, and has a work of separation of 0.67 J/m² for this one", "CuAlO₂ ends, before relaxing and in one cell of its face, in CuO₂, Al₂ at 0.8 Å, CuO₂ at 1.6 Å, CuO₂ at 2.5 Å", "Ca₃Ti₂O₇ ends, before relaxing and in one cell of its face, in Ca₂O₂, Ti₂O₂ at 1.8 Å, O₂ at 2.2 Å"], "other_endings": [], "bonding": "shortest distance across 2.03 Å (O–Cu, the film's atom first); contacts within 1.17 times their covalent radii and 0.7 Å of both atoms' shortest: O–Cu 1.6 per nm² at 2.03 Å, Ca–O 3.1 per nm² at 2.46–2.60 Å, Ca–Cu 1.6 per nm² at 2.81 Å", "structure": {"cell_A": [[5.667, 0.0, 0.0], [0.0, 11.297, 0.0], [0.0, 0.0, 51.2]], "symbols": "Cu O O Al Al Cu O O Cu O O Al Al Cu O O Cu O O Al Al Cu O O Cu O O Al Al Cu O O Cu O O Al Al Cu O O Cu O O Al Al Cu O O Cu O O Al Al Cu O O Cu O O Al Al Cu O O Cu O O Al Al Cu O O Cu O O Al Al Cu O O Cu O O Al Al Cu O O Cu O O Al Al Cu O O Cu O O Al Al Cu O O Cu O O Al Al Cu O O Cu O O Al Al Cu O O Cu O O Al Al Cu O O O O Ca Ca O O Ti Ti O O Ca Ca O O O O Ti Ti O O Ca Ca O O O O Ca Ca O O Ti Ti O O Ca Ca O O O O Ti Ti O O Ca Ca O O O O Ca Ca O O Ti Ti O O Ca Ca O O O O Ti Ti O O Ca Ca O O O O Ca Ca O O Ti Ti O O Ca Ca O O O O Ti Ti O O Ca Ca O O", "substrate_atoms": 128, "positions_from_the_learned_potential_A": [[0.0, 2.82, 6.68], [5.67, 0.96, 6.71], [5.66, 4.68, 6.72], [1.42, 0.2, 7.53], [1.42, 5.44, 7.53], [2.83, 8.47, 8.34], [2.83, 10.34, 8.24], [2.83, 6.6, 8.24], [1.42, 2.82, 9.22], [1.42, 0.97, 9.22], [1.42, 4.68, 9.22], [5.67, 11.27, 9.98], [5.67, 5.67, 9.98], [1.42, 8.47, 10.78], [1.42, 10.32, 10.79], [1.42, 6.62, 10.79], [0.0, 2.82, 11.62], [0.0, 0.96, 11.62], [5.67, 4.69, 11.62], [1.42, 0.0, 12.44], [1.42, 5.65, 12.44], [2.83, 8.47, 13.26], [2.83, 10.33, 13.26], [2.83, 6.61, 13.26], [1.42, 2.82, 14.08], [1.42, 0.96, 14.08], [1.42, 4.69, 14.08], [0.0, 0.0, 14.89], [0.0, 5.65, 14.89], [1.42, 8.47, 15.71], [1.42, 10.33, 15.71], [1.42, 6.61, 15.71], [0.0, 2.82, 16.53], [0.0, 0.96, 16.53], [0.0, 4.69, 16.53], [1.42, 0.0, 17.35], [1.42, 5.65, 17.35], [2.83, 8.47, 18.17], [2.83, 10.33, 18.17], [2.83, 6.61, 18.17], [1.42, 2.82, 18.98], [1.42, 0.96, 18.98], [1.42, 4.69, 18.98], [0.0, 0.0, 19.8], [0.0, 5.65, 19.8], [1.42, 8.48, 20.61], [1.42, 10.35, 20.64], [1.42, 6.61, 20.61], [5.67, 2.82, 21.46], [5.66, 0.97, 21.47], [5.67, 4.68, 21.45], [1.42, 0.04, 22.28], [1.42, 5.63, 22.23], [2.81, 8.5, 23.04], [2.82, 10.35, 23.1], [2.82, 6.64, 23.01], [1.41, 2.84, 23.91], [1.42, 0.98, 24.0], [1.42, 4.71, 23.97], [5.67, 11.14, 24.72], [0.01, 5.83, 24.65], [1.32, 8.54, 25.88], [1.4, 10.53, 25.71], [1.4, 6.53, 25.6], [2.83, 2.82, 6.68], [2.83, 0.96, 6.71], [2.83, 4.68, 6.72], [4.25, 0.2, 7.53], [4.25, 5.44, 7.53], [5.66, 8.47, 8.34], [5.67, 10.34, 8.24], [5.66, 6.6, 8.24], [4.25, 2.82, 9.22], [4.25, 0.97, 9.22], [4.25, 4.68, 9.22], [2.83, 11.27, 9.98], [2.83, 5.67, 9.98], [4.25, 8.47, 10.78], [4.25, 10.32, 10.79], [4.25, 6.62, 10.79], [2.83, 2.82, 11.62], [2.83, 0.96, 11.62], [2.83, 4.69, 11.62], [4.25, 0.0, 12.44], [4.25, 5.65, 12.44], [5.67, 8.47, 13.26], [5.67, 10.33, 13.26], [5.67, 6.61, 13.26], [4.25, 2.82, 14.08], [4.25, 0.96, 14.08], [4.25, 4.69, 14.08], [2.83, 0.0, 14.89], [2.83, 5.65, 14.89], [4.25, 8.47, 15.71], [4.25, 10.33, 15.71], [4.25, 6.61, 15.71], [2.83, 2.82, 16.53], [2.83, 0.96, 16.53], [2.83, 4.69, 16.53], [4.25, 0.0, 17.35], [4.25, 5.65, 17.35], [5.67, 8.47, 18.17], [5.67, 10.33, 18.17], [5.67, 6.61, 18.17], [4.25, 2.82, 18.98], [4.25, 0.96, 18.98], [4.25, 4.69, 18.98], [2.83, 0.0, 19.8], [2.83, 5.65, 19.8], [4.25, 8.48, 20.62], [4.25, 10.34, 20.64], [4.25, 6.61, 20.62], [2.84, 2.83, 21.46], [2.84, 0.98, 21.47], [2.84, 4.68, 21.45], [4.25, 0.02, 22.28], [4.25, 5.64, 22.24], [0.02, 8.48, 23.02], [0.01, 10.34, 23.07], [0.02, 6.63, 23.0], [4.26, 2.83, 23.91], [4.26, 0.96, 24.05], [4.25, 4.7, 23.97], [2.84, 11.17, 24.78], [2.82, 5.87, 24.68], [4.28, 8.47, 25.29], [4.26, 10.3, 25.54], [4.28, 6.65, 25.39], [3.42, 3.7, 44.52], [0.59, 5.62, 44.51], [1.16, 3.4, 44.27], [4.0, 5.92, 44.27], [5.26, 2.08, 43.03], [2.43, 7.24, 43.03], [3.81, 3.24, 42.75], [0.98, 6.08, 42.75], [1.97, 4.51, 42.39], [4.8, 4.81, 42.4], [3.55, 6.07, 40.82], [0.72, 3.24, 40.82], [0.8, 6.53, 40.84], [3.63, 2.79, 40.84], [4.83, 4.79, 39.29], [2.0, 4.52, 39.3], [0.97, 6.06, 38.96], [3.79, 3.25, 38.96], [2.39, 7.25, 38.69], [5.22, 2.07, 38.69], [3.94, 5.98, 37.35], [1.1, 3.33, 37.35], [0.63, 5.65, 37.13], [3.45, 3.68, 37.13], [3.45, 6.5, 35.19], [0.63, 2.83, 35.19], [1.1, 6.16, 34.97], [3.94, 3.16, 34.97], [5.22, 4.9, 33.63], [2.39, 4.43, 33.63], [3.79, 6.08, 33.36], [0.97, 3.23, 33.36], [1.99, 7.35, 33.03], [4.82, 1.97, 33.03], [3.53, 3.23, 31.48], [0.89, 5.98, 31.49], [0.81, 3.65, 31.48], [3.53, 5.61, 31.5], [4.78, 2.0, 29.91], [1.99, 7.38, 29.98], [0.99, 3.21, 29.53], [3.86, 6.09, 29.62], [2.43, 4.37, 29.31], [5.29, 4.91, 29.31], [4.01, 3.1, 28.04], [1.19, 6.2, 28.01], [0.6, 2.78, 27.76], [3.41, 6.54, 27.93], [3.42, 9.34, 44.52], [0.59, 11.27, 44.51], [1.16, 9.05, 44.27], [4.0, 0.27, 44.27], [5.26, 7.73, 43.03], [2.43, 1.59, 43.03], [3.81, 8.89, 42.75], [0.98, 0.43, 42.75], [1.97, 10.16, 42.39], [4.8, 10.46, 42.4], [3.55, 0.42, 40.82], [0.72, 8.89, 40.82], [0.8, 0.88, 40.84], [3.63, 8.44, 40.84], [4.83, 10.44, 39.29], [2.0, 10.17, 39.3], [0.97, 0.41, 38.96], [3.79, 8.9, 38.96], [2.39, 1.61, 38.69], [5.22, 7.72, 38.69], [3.94, 0.33, 37.35], [1.1, 8.98, 37.35], [0.63, 0.0, 37.13], [3.45, 9.33, 37.13], [3.45, 0.85, 35.19], [0.63, 8.48, 35.19], [1.1, 0.51, 34.97], [3.94, 8.81, 34.97], [5.22, 10.55, 33.63], [2.39, 10.08, 33.63], [3.79, 0.43, 33.36], [0.97, 8.88, 33.36], [1.99, 1.7, 33.03], [4.82, 7.62, 33.03], [3.67, 8.95, 31.5], [0.66, 0.47, 31.47], [0.73, 9.39, 31.5], [3.66, 0.0, 31.49], [4.85, 7.65, 29.97], [1.95, 1.64, 29.9], [0.98, 8.88, 29.64], [3.77, 0.44, 29.54], [2.41, 10.08, 29.31], [5.22, 10.56, 29.28], [3.99, 8.81, 28.07], [1.16, 0.46, 27.95], [0.61, 8.45, 27.82], [3.42, 0.91, 27.77]], "relaxed_positions_A": [[0.0, 2.82, 6.68], [5.67, 0.96, 6.71], [5.66, 4.68, 6.72], [1.42, 0.2, 7.53], [1.42, 5.44, 7.53], [2.83, 8.47, 8.34], [2.83, 10.34, 8.24], [2.83, 6.6, 8.24], [1.42, 2.82, 9.22], [1.42, 0.97, 9.22], [1.42, 4.68, 9.22], [5.67, 11.27, 9.98], [5.67, 5.67, 9.98], [1.42, 8.47, 10.78], [1.42, 10.32, 10.79], [1.42, 6.62, 10.79], [0.0, 2.82, 11.62], [0.0, 0.96, 11.62], [5.67, 4.69, 11.62], [1.42, 0.0, 12.44], [1.42, 5.65, 12.44], [2.83, 8.47, 13.26], [2.83, 10.33, 13.26], [2.83, 6.61, 13.26], [1.42, 2.82, 14.08], [1.42, 0.96, 14.08], [1.42, 4.69, 14.08], [0.0, 0.0, 14.89], [0.0, 5.65, 14.89], [1.42, 8.47, 15.71], [1.42, 10.33, 15.71], [1.42, 6.61, 15.71], [0.0, 2.82, 16.53], [0.0, 0.96, 16.53], [0.0, 4.69, 16.53], [1.42, 0.0, 17.35], [1.42, 5.65, 17.35], [2.83, 8.47, 18.17], [2.83, 10.33, 18.17], [2.83, 6.61, 18.17], [1.42, 2.82, 18.98], [1.42, 0.96, 18.98], [1.42, 4.69, 18.98], [0.0, 0.0, 19.8], [0.0, 5.65, 19.8], [1.42, 8.48, 20.62], [1.42, 10.35, 20.63], [1.42, 6.61, 20.61], [5.66, 2.82, 21.45], [5.66, 0.97, 21.46], [5.67, 4.67, 21.44], [1.42, 0.04, 22.28], [1.43, 5.62, 22.24], [2.81, 8.49, 23.05], [2.82, 10.35, 23.09], [2.83, 6.63, 23.0], [1.42, 2.84, 23.89], [1.41, 0.98, 23.97], [1.43, 4.7, 23.94], [5.66, 11.13, 24.71], [0.02, 5.83, 24.63], [1.3, 8.53, 25.86], [1.39, 10.52, 25.69], [1.4, 6.54, 25.57], [2.83, 2.82, 6.68], [2.83, 0.96, 6.71], [2.83, 4.68, 6.72], [4.25, 0.2, 7.53], [4.25, 5.44, 7.53], [5.66, 8.47, 8.34], [5.67, 10.34, 8.24], [5.66, 6.6, 8.24], [4.25, 2.82, 9.22], [4.25, 0.97, 9.22], [4.25, 4.68, 9.22], [2.83, 11.27, 9.98], [2.83, 5.67, 9.98], [4.25, 8.47, 10.78], [4.25, 10.32, 10.79], [4.25, 6.62, 10.79], [2.83, 2.82, 11.62], [2.83, 0.96, 11.62], [2.83, 4.69, 11.62], [4.25, 0.0, 12.44], [4.25, 5.65, 12.44], [5.67, 8.47, 13.26], [5.67, 10.33, 13.26], [5.67, 6.61, 13.26], [4.25, 2.82, 14.08], [4.25, 0.96, 14.08], [4.25, 4.69, 14.08], [2.83, 0.0, 14.89], [2.83, 5.65, 14.89], [4.25, 8.47, 15.71], [4.25, 10.33, 15.71], [4.25, 6.61, 15.71], [2.83, 2.82, 16.53], [2.83, 0.96, 16.53], [2.83, 4.69, 16.53], [4.25, 0.0, 17.35], [4.25, 5.65, 17.35], [5.67, 8.47, 18.17], [5.67, 10.33, 18.17], [5.67, 6.61, 18.17], [4.25, 2.82, 18.98], [4.25, 0.96, 18.98], [4.25, 4.69, 18.98], [2.83, 0.0, 19.8], [2.83, 5.65, 19.8], [4.25, 8.47, 20.63], [4.25, 10.34, 20.63], [4.25, 6.61, 20.61], [2.84, 2.82, 21.45], [2.84, 0.97, 21.46], [2.84, 4.67, 21.44], [4.24, 0.02, 22.28], [4.25, 5.63, 22.25], [0.03, 8.48, 23.02], [0.01, 10.34, 23.05], [0.02, 6.62, 22.98], [4.26, 2.82, 23.9], [4.25, 0.96, 24.03], [4.26, 4.68, 23.96], [2.84, 11.16, 24.79], [2.84, 5.87, 24.68], [4.28, 8.47, 25.28], [4.26, 10.29, 25.52], [4.29, 6.64, 25.37], [3.4, 3.73, 44.47], [0.57, 5.66, 44.47], [1.14, 3.43, 44.22], [3.98, 5.95, 44.22], [5.24, 2.11, 42.99], [2.41, 7.27, 42.99], [3.79, 3.27, 42.7], [0.96, 6.11, 42.7], [1.95, 4.54, 42.35], [4.78, 4.84, 42.35], [3.53, 6.1, 40.78], [0.7, 3.28, 40.78], [0.78, 6.56, 40.8], [3.61, 2.82, 40.8], [4.81, 4.83, 39.25], [1.98, 4.56, 39.25], [0.95, 6.09, 38.92], [3.77, 3.28, 38.92], [2.37, 7.29, 38.65], [5.2, 2.1, 38.65], [3.92, 6.01, 37.3], [1.08, 3.37, 37.31], [0.61, 5.68, 37.09], [3.43, 3.71, 37.09], [3.43, 6.54, 35.15], [0.61, 2.86, 35.15], [1.08, 6.19, 34.93], [3.92, 3.19, 34.93], [5.2, 4.93, 33.59], [2.37, 4.46, 33.58], [3.77, 6.11, 33.32], [0.95, 3.27, 33.32], [1.97, 7.38, 32.98], [4.8, 2.0, 32.99], [3.46, 3.25, 31.44], [0.71, 6.07, 31.47], [0.83, 3.71, 31.42], [3.6, 5.63, 31.45], [4.75, 2.03, 29.87], [1.94, 7.4, 29.95], [0.96, 3.26, 29.49], [3.82, 6.1, 29.56], [2.43, 4.4, 29.23], [5.27, 4.94, 29.24], [3.98, 3.12, 27.99], [1.15, 6.24, 28.0], [0.57, 2.8, 27.71], [3.38, 6.59, 27.88], [3.4, 9.38, 44.47], [0.57, 11.3, 44.47], [1.14, 9.08, 44.22], [3.98, 0.3, 44.22], [5.24, 7.76, 42.99], [2.41, 1.62, 42.99], [3.79, 8.92, 42.7], [0.96, 0.46, 42.7], [1.95, 10.19, 42.35], [4.78, 10.49, 42.35], [3.53, 0.45, 40.78], [0.7, 8.92, 40.78], [0.78, 0.91, 40.8], [3.61, 8.47, 40.8], [4.81, 10.48, 39.25], [1.98, 10.2, 39.25], [0.95, 0.44, 38.92], [3.77, 8.93, 38.92], [2.37, 1.64, 38.65], [5.2, 7.75, 38.65], [3.92, 0.36, 37.3], [1.08, 9.01, 37.31], [0.61, 0.03, 37.09], [3.43, 9.36, 37.09], [3.43, 0.89, 35.15], [0.61, 8.51, 35.15], [1.08, 0.54, 34.93], [3.92, 8.84, 34.93], [5.2, 10.58, 33.59], [2.37, 10.11, 33.58], [3.77, 0.46, 33.32], [0.95, 8.91, 33.32], [1.97, 1.73, 32.98], [4.8, 7.65, 32.99], [3.53, 8.94, 31.47], [0.6, 0.51, 31.43], [0.78, 9.43, 31.44], [3.66, 0.01, 31.42], [4.81, 7.68, 29.93], [1.93, 1.68, 29.86], [0.95, 8.92, 29.59], [3.76, 0.46, 29.5], [2.4, 10.1, 29.25], [5.22, 10.59, 29.23], [3.97, 8.84, 28.05], [1.14, 0.51, 27.94], [0.59, 8.47, 27.76], [3.4, 0.93, 27.7]], "largest_force_eV_per_A": 0.042}, "run_times": ["structure search with the learned potential PET-MAD and D3 (224 atoms): 560 s on 16 vCPUs (AMD EPYC).", "r²SCAN+rVV10 potentials and edges of a bulk crystal in our DFT code, 2 runs (8 to 24 atoms): 6 to 9 s each on 16 vCPUs (AMD EPYC, Intel Xeon).", "HSE06 band edges of a bulk crystal in our DFT code (8 atoms): 10 s on 16 vCPUs (Intel Xeon).", "HSE06 band edges of a bulk crystal in our DFT code (24 atoms): 19 s on 60 vCPUs (AMD EPYC).", "r²SCAN+rVV10 relaxation of a slab in our DFT code, 3 runs (96 to 224 atoms): 86 to 1,583 s each on 16 vCPUs (AMD EPYC).", "r²SCAN+rVV10 single point of a slab in our DFT code, 3 runs (96 to 224 atoms): 53 to 351 s each on 16 vCPUs (AMD EPYC, Intel Xeon)."]}